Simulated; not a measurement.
{"material": "P2₁/c La₂SiO₅(10-1) on I-42d SiO₂(100)", "family": "junctions of semiconductors and insulators", "design": {"substrate": "SiO2 I-42d", "film": "La2SiO5", "fit": 1}, "method": "One abrupt interface between two stoichiometric slabs in vacuum, at 0 K, with the film strained to the substrate. Indices are on the axes of each space group's standard setting. Each crystal was relaxed beforehand in r²SCAN+rVV10 in VASP. The learned potential PET-MAD ranked its faces and endings, and with D3 chose the arrangement, and but for magnetic metals and some other magnets set the film's thinning and inner displacements and each slab's far face, which DFT holds as they are. r²SCAN+rVV10 in our DFT code (PAW, 480 eV, dipole correction) relaxed up to 6 Å on each side of the interface, and the same atoms of each slab alone, for up to three pairs of endings. The values are those of the pair with the highest work of separation less the cost of its two cuts, which is the potential's less what the bare slabs gain in DFT. That pair's bare substrate is then looked up in a table, made once beforehand, of the slabs that this library's calculations relaxed for the same cut of that face. The lowest in the same cell and on the same k-mesh is taken, unless one on another mesh, or in a smaller cell that tiles this one, is clearly lower. Any with more paired anions is passed over. The table's slab is run as it stands, in this cell and on this k-mesh, and here it's 1.07 J/m² lower than the search's own. So the work of separation, the substrate's bare levels and the dipole are that slab's. The bare film is the search's own, and may not be its lowest. The field that carries the joined cell's band edges to the interface is still fitted with the search's own slab. Band edges are those of the unstrained bulk crystals in HSE06, plus any spin–orbit shift, lined up by the atoms' potentials in each slab's middle, and followed to the interface along any field there. The spin–orbit shifts of La₂SiO₅ are from r²SCAN in VASP.", "check_against_measurements": {"summary": "The valence offsets were compared with published measurements on 103 pairs, whatever face was measured, and the conduction offsets on 40, many of them derived from measured gaps. They were 0.91 and 0.93 eV off (root mean square). Half of the valence offsets were within 0.38 eV, but 19 missed by over 1 eV, and the worst by 3.9 eV. Sorted afterwards, those with a face that is said to be made neutral by a partly filled plane, or with a warning of a field, did no better than predicting no change, and those with a gap of over 6 eV were about 1.2 eV off. The work and the dipole are unchecked. About a fifth of the library was added after this comparison: most of its magnets, ordered alloys and semimetals, every crystal of over 24 atoms, and those with Pr, Nd or a noble gas.", "properties": {"valence offset": {"bar": "missed, with a mean error in a change of 0.92 eV, against a bar of 0.35 and 1.76 for predicting no change", "least_change_taken_as_resolved": "0.95 eV"}, "conduction offset": {"bar": "missed, with a mean error in a change of 0.70 eV, against a bar of 0.35 and 1.42 for predicting no change", "least_change_taken_as_resolved": "0.95 eV"}}}, "known_limit": "Our DFT code often warns that a k-mesh, which is shifted off Γ, lacks the crystal's symmetry. For 107 bulk crystals with that warning, the HSE06 gaps were within 0.1 eV of VASP's. Its effect on the slabs is untested.", "warnings": ["Only those faces of La₂SiO₅ that have small cells were tried, so it may have one of lower energy.", "Nothing tests how far the two crystals would react in time, or whether this interface could be grown. Other faces, endings or oxygen contents can give very different values."], "caution": "Some of these results are doubtful; see the notes after them.", "substrate": {"formula": "SiO2", "space_group": "I-42d", "lattice_lengths_A": [4.886, 4.886, 7.298], "face": "(100)", "cells_in_the_ending": 1, "outer_planes_before_relaxing": "O, O at 0.7 Å, Si₂ at 1.2 Å, O at 1.7 Å (the cut goes through a plane of O₂, and leaves it partly filled, with O)", "on_the_relaxed_bare_face": "each element's outermost atom lies at a depth of 0.0 Å for O and 1.0 Å for Si", "hse06_gap_eV": 7.83, "r2scan_rvv10_gap_without_spin_orbit_coupling_eV": 6.53, "spin_orbit_coupling_included": false, "bare_ionisation_energy_eV": 9.79, "bare_electron_affinity_eV": 1.96}, "film": {"formula": "La2SiO5", "space_group": "P2_1/c", "lattice_lengths_A": [9.279, 7.502, 7.012], "face": "(10-1)", "cells_in_the_ending": 1, "outer_planes_before_relaxing": "O₂, O₃ at 0.4 Å, La₂Si at 1.0 Å, La₂Si at 1.3 Å", "on_the_relaxed_bare_face": "each element's outermost atom lies at a depth of 0.0 Å for O, 0.9 Å for La and 1.1 Å for Si", "note": "The lattice lengths are the unstrained crystal's, and the bare levels the strained film's.", "hse06_gap_eV": 6.24, "r2scan_rvv10_gap_without_spin_orbit_coupling_eV": 5.07, "spin_orbit_coupling_included": true, "bare_ionisation_energy_eV": 6.98, "bare_electron_affinity_eV": 0.73}, "fit": "1 cell of La₂SiO₅(10-1) on 2 of SiO₂(100), with [010] along [001], in 71.3 Å² and 192 atoms; the film is strained by +0.9% and −2.7% in the plane and +0.8% along its normal", "values": {"valence_offset_eV": 1.87, "conduction_offset_eV": 0.28, "work_of_separation_J_per_m2": 1.26, "shortest_distance_across_A": 1.62, "interface_dipole_eV": -0.94, "alignment": "staggered (type II), with the lower conduction edge in SiO₂ and the higher valence edge in La₂SiO₅"}, "standard_errors": {}, "definitions": {"valence_offset_eV": "The film's valence edge less the substrate's.", "conduction_offset_eV": "The film's conduction edge less the substrate's.", "work_of_separation_J_per_m2": "The energy to part the interface into two relaxed slabs, with the film still strained.", "shortest_distance_across_A": "The shortest distance between an atom of the substrate and one of the film.", "interface_dipole_eV": "How far joining raises the film's levels against the substrate's, from where a common vacuum level puts them."}, "search": ["the learned potential PET-MAD, with D3's dispersion, relaxed 32 placings, and has a work of separation of 2.39 J/m² for this one, against its own bare slabs", "SiO₂ ends, before relaxing and in one cell of its face, in O, O at 0.7 Å, Si₂ at 1.2 Å, O at 1.7 Å (the cut goes through a plane of O₂, and leaves it partly filled, with O)", "La₂SiO₅ ends, before relaxing and in one cell of its face, in O₂, O₃ at 0.4 Å, La₂Si at 1.0 Å, La₂Si at 1.3 Å"], "other_endings": [], "bonding": "shortest distance across 1.62 Å (O–Si, the film's atom first); contacts within 1.17 times their covalent radii and 0.7 Å of both atoms' shortest: O–Si 2.8 per nm² at 1.62–1.64 Å, Si–O 1.4 per nm² at 1.90 Å, La–O 5.6 per nm² at 2.57–2.95 Å, La–Si 1.4 per nm² at 3.18 Å", "structure": {"cell_A": [[0.0, 7.298, 0.0], [-9.771, 0.0, 0.0], [0.0, 0.0, 51.2]], "symbols": "O O Si Si O O O O Si Si O O O O Si Si O O O O Si Si O O O O Si Si O O O O Si Si O O O O Si Si O O O O Si Si O O O O Si Si O O O O Si Si O O O O Si Si O O O O Si Si O O O O Si Si O O O O Si Si O O O O Si Si O O O O Si Si O O O O O O O La La Si Si La La O O O O O O O O O O La La Si Si La La O O O O O O O O O O La La Si Si La La O O O O O O O O O O La La Si Si La La O O O O O O O O O O La La Si Si La La O O O O O O O O O O La La Si Si La La O O O O O", "substrate_atoms": 96, "positions_from_the_learned_potential_A": [[-0.8, 0.76, 6.53], [-3.82, 2.74, 7.21], [-5.05, 1.63, 7.59], [-2.72, 3.28, 8.17], [-1.26, 2.75, 8.32], [-3.02, 4.59, 8.99], [-4.34, 1.02, 8.97], [-1.14, 6.36, 9.65], [-2.4, 5.53, 10.2], [-9.73, 0.05, 10.16], [-3.59, 6.47, 10.69], [-0.53, 0.91, 11.4], [-1.92, 4.55, 11.39], [-3.66, 2.74, 12.1], [-0.0, 1.82, 12.62], [-2.44, 3.65, 12.62], [-1.22, 2.74, 13.15], [-2.97, 4.56, 13.84], [-4.36, 0.91, 13.84], [-1.22, 6.39, 14.54], [-2.44, 5.47, 15.07], [-4.89, 0.0, 15.07], [-3.66, 6.39, 15.59], [-0.53, 0.91, 16.29], [-1.92, 4.56, 16.29], [-3.66, 2.74, 16.98], [-0.0, 1.82, 17.51], [-2.44, 3.65, 17.51], [-1.22, 2.74, 18.04], [-2.97, 4.56, 18.73], [-4.36, 0.91, 18.73], [-1.22, 6.39, 19.42], [-2.44, 5.47, 19.95], [-4.89, 0.0, 19.95], [-3.66, 6.39, 20.49], [-0.4, 0.95, 21.21], [-1.9, 4.51, 21.12], [-3.6, 2.5, 21.61], [-0.01, 1.85, 22.49], [-2.5, 3.51, 22.21], [-1.28, 2.74, 22.91], [-3.27, 4.33, 23.36], [-4.31, 1.06, 23.71], [-1.56, 6.32, 23.77], [-2.66, 5.31, 24.47], [-4.94, 0.18, 24.9], [-3.96, 6.17, 25.0], [-2.02, 4.65, 25.78], [-5.68, 0.76, 6.53], [-8.7, 2.74, 7.21], [-0.17, 1.63, 7.59], [-7.6, 3.28, 8.17], [-6.15, 2.75, 8.32], [-7.91, 4.59, 8.99], [-9.23, 1.02, 8.97], [-6.03, 6.36, 9.65], [-7.28, 5.53, 10.2], [-4.84, 0.05, 10.16], [-8.48, 6.47, 10.69], [-5.41, 0.91, 11.4], [-6.8, 4.55, 11.39], [-8.55, 2.74, 12.1], [-4.89, 1.82, 12.62], [-7.33, 3.65, 12.62], [-6.11, 2.74, 13.15], [-7.86, 4.56, 13.84], [-9.24, 0.91, 13.84], [-6.11, 6.39, 14.54], [-7.33, 5.47, 15.07], [0.0, 0.0, 15.07], [-8.55, 6.39, 15.59], [-5.41, 0.91, 16.29], [-6.8, 4.56, 16.29], [-8.55, 2.74, 16.98], [-4.89, 1.82, 17.51], [-7.33, 3.65, 17.51], [-6.11, 2.74, 18.04], [-7.86, 4.56, 18.73], [-9.24, 0.91, 18.73], [-6.11, 6.39, 19.42], [-7.33, 5.47, 19.95], [0.0, 0.0, 19.95], [-8.56, 6.37, 20.48], [-5.46, 0.78, 21.25], [-6.84, 4.57, 21.2], [-8.52, 2.81, 22.23], [-4.84, 1.77, 22.35], [-7.21, 3.72, 22.51], [-5.97, 2.77, 22.87], [-7.39, 4.67, 23.8], [-9.5, 0.94, 23.81], [-6.48, 7.08, 24.49], [-7.39, 5.8, 24.93], [-0.44, 7.08, 24.65], [-8.99, 6.12, 25.14], [-6.94, 5.49, 26.43], [-8.27, 0.31, 44.67], [-2.0, 3.57, 44.4], [-4.52, 2.41, 44.23], [-9.55, 5.12, 44.05], [-4.51, 6.15, 44.0], [-9.62, 2.46, 43.82], [-6.0, 0.63, 43.75], [-8.81, 6.49, 43.59], [-3.08, 2.72, 43.53], [-5.79, 4.34, 43.29], [-2.25, 5.82, 43.32], [-7.38, 2.56, 43.02], [-2.3, 1.43, 42.96], [-7.45, 6.11, 42.73], [-0.11, 0.05, 42.7], [-3.52, 3.85, 42.38], [-0.02, 2.9, 41.52], [-3.46, 6.73, 41.21], [-5.86, 0.73, 41.21], [-1.31, 5.26, 41.0], [-6.01, 4.29, 40.95], [-1.33, 0.77, 40.7], [-7.49, 2.47, 40.58], [-0.55, 3.99, 40.4], [-4.52, 0.33, 40.35], [-7.36, 6.14, 40.19], [-3.74, 4.46, 40.07], [-8.81, 0.66, 39.79], [-3.77, 1.61, 39.74], [-8.97, 4.39, 39.56], [-1.58, 3.09, 39.5], [-5.07, 6.54, 39.24], [-1.49, 0.23, 38.32], [-4.98, 3.69, 38.05], [-7.36, 2.39, 37.99], [-2.8, 5.16, 37.82], [-7.5, 6.11, 37.76], [-2.81, 2.31, 37.46], [-8.97, 0.64, 37.36], [-2.04, 6.43, 37.21], [-6.01, 2.8, 37.15], [-8.85, 4.3, 36.98], [-5.26, 5.97, 36.88], [-0.53, 2.48, 36.58], [-5.25, 1.54, 36.52], [-0.69, 6.08, 36.35], [-3.07, 7.3, 36.3], [-6.55, 3.88, 36.03], [-2.97, 2.9, 35.11], [-6.46, 6.78, 34.84], [-8.83, 0.7, 34.78], [-4.28, 5.24, 34.61], [-8.99, 4.3, 34.55], [-4.27, 0.8, 34.25], [-0.67, 2.48, 34.16], [-3.51, 3.97, 33.99], [-7.49, 0.34, 33.92], [-0.55, 6.13, 33.77], [-6.71, 4.46, 33.68], [-2.03, 0.66, 33.37], [-6.72, 1.62, 33.32], [-2.16, 4.39, 33.14], [-4.54, 3.09, 33.08], [-8.03, 6.54, 32.82], [-4.45, 0.23, 31.9], [-7.92, 3.65, 31.65], [-0.49, 2.33, 31.62], [-5.74, 5.18, 31.42], [-0.69, 6.14, 31.35], [-5.76, 2.35, 30.94], [-2.17, 0.64, 30.98], [-4.97, 6.44, 30.77], [-8.94, 2.76, 30.74], [-2.0, 4.27, 30.64], [-8.18, 5.97, 30.44], [-3.48, 2.46, 30.14], [-8.16, 1.51, 30.1], [-3.59, 6.04, 29.99], [-5.95, 7.28, 29.77], [-9.58, 3.85, 29.7], [-5.81, 2.63, 28.55], [-9.4, 6.66, 28.12], [-1.97, 0.66, 28.43], [-7.26, 4.77, 28.74], [-2.08, 4.28, 28.31], [-7.2, 0.98, 27.7], [-3.57, 2.52, 27.76], [-6.42, 4.09, 27.53], [-0.6, 0.54, 27.58], [-3.3, 6.04, 27.48], [-9.53, 4.25, 27.31], [-4.88, 0.77, 26.4], [-9.55, 1.89, 27.43], [-4.84, 4.42, 27.22], [-7.38, 3.05, 26.67], [-1.2, 0.19, 26.05]], "relaxed_positions_A": [[-0.8, 0.76, 6.53], [-3.82, 2.74, 7.21], [-5.05, 1.63, 7.59], [-2.72, 3.28, 8.17], [-1.26, 2.75, 8.32], [-3.02, 4.59, 8.99], [-4.34, 1.02, 8.97], [-1.14, 6.36, 9.65], [-2.4, 5.53, 10.2], [-9.73, 0.05, 10.16], [-3.59, 6.47, 10.69], [-0.53, 0.91, 11.4], [-1.92, 4.55, 11.39], [-3.66, 2.74, 12.1], [0.0, 1.82, 12.62], [-2.44, 3.65, 12.62], [-1.22, 2.74, 13.15], [-2.97, 4.56, 13.84], [-4.36, 0.91, 13.84], [-1.22, 6.39, 14.54], [-2.44, 5.47, 15.07], [-4.89, 0.0, 15.07], [-3.66, 6.39, 15.59], [-0.53, 0.91, 16.29], [-1.92, 4.56, 16.29], [-3.66, 2.74, 16.98], [0.0, 1.82, 17.51], [-2.44, 3.65, 17.51], [-1.22, 2.74, 18.04], [-2.97, 4.56, 18.73], [-4.36, 0.91, 18.73], [-1.22, 6.39, 19.42], [-2.44, 5.47, 19.95], [-4.89, 0.0, 19.95], [-3.66, 6.39, 20.48], [-0.4, 0.96, 21.2], [-1.89, 4.5, 21.1], [-3.54, 2.46, 21.61], [0.02, 1.84, 22.49], [-2.48, 3.5, 22.21], [-1.23, 2.77, 22.89], [-3.26, 4.32, 23.36], [-4.3, 1.05, 23.71], [-1.56, 6.31, 23.75], [-2.65, 5.3, 24.47], [-4.94, 0.15, 24.9], [-3.95, 6.15, 24.99], [-1.99, 4.65, 25.76], [-5.68, 0.76, 6.53], [-8.7, 2.74, 7.21], [-0.17, 1.63, 7.59], [-7.6, 3.28, 8.17], [-6.15, 2.75, 8.32], [-7.91, 4.59, 8.99], [-9.23, 1.02, 8.97], [-6.03, 6.36, 9.65], [-7.28, 5.53, 10.2], [-4.84, 0.05, 10.16], [-8.48, 6.47, 10.69], [-5.41, 0.91, 11.4], [-6.8, 4.55, 11.39], [-8.55, 2.74, 12.1], [-4.89, 1.82, 12.62], [-7.33, 3.65, 12.62], [-6.11, 2.74, 13.15], [-7.86, 4.56, 13.84], [-9.24, 0.91, 13.84], [-6.11, 6.39, 14.54], [-7.33, 5.47, 15.07], [0.0, 0.0, 15.07], [-8.55, 6.39, 15.59], [-5.41, 0.91, 16.29], [-6.8, 4.56, 16.29], [-8.55, 2.74, 16.98], [-4.89, 1.82, 17.51], [-7.33, 3.65, 17.51], [-6.11, 2.74, 18.04], [-7.86, 4.56, 18.73], [-9.24, 0.91, 18.73], [-6.11, 6.39, 19.42], [-7.33, 5.47, 19.95], [0.0, 0.0, 19.95], [-8.56, 6.37, 20.47], [-5.45, 0.79, 21.24], [-6.84, 4.56, 21.18], [-8.47, 2.76, 22.2], [-4.81, 1.77, 22.36], [-7.19, 3.71, 22.5], [-5.92, 2.8, 22.84], [-7.41, 4.66, 23.77], [-9.5, 0.93, 23.8], [-6.47, 7.06, 24.44], [-7.38, 5.78, 24.92], [-0.44, 7.06, 24.65], [-8.98, 6.12, 25.11], [-6.92, 5.47, 26.4], [-8.29, 0.29, 44.69], [-2.02, 3.55, 44.42], [-4.54, 2.39, 44.25], [-9.57, 5.1, 44.08], [-4.54, 6.13, 44.02], [-9.64, 2.44, 43.84], [-6.03, 0.61, 43.77], [-8.83, 6.46, 43.61], [-3.1, 2.7, 43.55], [-5.81, 4.32, 43.31], [-2.27, 5.8, 43.34], [-7.41, 2.54, 43.04], [-2.32, 1.41, 42.99], [-7.47, 6.09, 42.75], [-0.14, 0.02, 42.72], [-3.54, 3.83, 42.4], [-0.04, 2.88, 41.54], [-3.49, 6.71, 41.23], [-5.88, 0.7, 41.23], [-1.34, 5.24, 41.02], [-6.03, 4.27, 40.97], [-1.35, 0.75, 40.72], [-7.52, 2.45, 40.6], [-0.58, 3.96, 40.42], [-4.54, 0.3, 40.37], [-7.38, 6.12, 40.21], [-3.76, 4.43, 40.09], [-8.84, 0.64, 39.81], [-3.79, 1.59, 39.76], [-9.0, 4.36, 39.58], [-1.6, 3.07, 39.52], [-5.1, 6.52, 39.26], [-1.51, 0.21, 38.34], [-5.01, 3.66, 38.07], [-7.38, 2.36, 38.01], [-2.82, 5.14, 37.84], [-7.52, 6.09, 37.78], [-2.83, 2.29, 37.48], [-9.0, 0.62, 37.39], [-2.06, 6.41, 37.24], [-6.04, 2.78, 37.17], [-8.87, 4.28, 37.0], [-5.28, 5.95, 36.9], [-0.55, 2.46, 36.6], [-5.27, 1.52, 36.54], [-0.71, 6.06, 36.37], [-3.1, 7.27, 36.32], [-6.57, 3.85, 36.05], [-3.0, 2.88, 35.13], [-6.48, 6.75, 34.86], [-8.86, 0.68, 34.8], [-4.3, 5.21, 34.63], [-9.01, 4.27, 34.58], [-4.29, 0.78, 34.27], [-0.7, 2.45, 34.18], [-3.53, 3.95, 34.01], [-7.51, 0.32, 33.94], [-0.57, 6.11, 33.79], [-6.74, 4.44, 33.7], [-2.05, 0.64, 33.39], [-6.74, 1.6, 33.34], [-2.19, 4.36, 33.16], [-4.56, 3.07, 33.1], [-8.06, 6.52, 32.84], [-4.47, 0.21, 31.92], [-7.93, 3.62, 31.65], [-0.52, 2.32, 31.62], [-5.77, 5.16, 31.4], [-0.71, 6.13, 31.36], [-5.78, 2.32, 30.99], [-2.19, 0.62, 31.02], [-4.99, 6.42, 30.78], [-8.97, 2.74, 30.75], [-2.02, 4.25, 30.66], [-8.19, 5.94, 30.47], [-3.5, 2.44, 30.15], [-8.19, 1.48, 30.1], [-3.6, 6.03, 29.99], [-5.96, 7.28, 29.77], [-9.59, 3.84, 29.7], [-5.85, 2.64, 28.57], [-9.42, 6.65, 28.1], [-1.99, 0.63, 28.43], [-7.3, 4.77, 28.7], [-2.1, 4.25, 28.31], [-7.23, 0.95, 27.74], [-3.59, 2.5, 27.81], [-6.42, 4.04, 27.54], [-0.62, 0.53, 27.57], [-3.31, 6.01, 27.49], [-9.51, 4.24, 27.33], [-4.89, 0.74, 26.41], [-9.57, 1.88, 27.43], [-4.85, 4.4, 27.22], [-7.37, 3.03, 26.66], [-1.21, 0.19, 26.04]], "largest_force_eV_per_A": 0.058}, "notes_on_the_results": {"warnings": ["Alone, the slab of SiO₂ has states deep in its gap, as a face that isn't fully reconstructed does. Its bare levels, the dipole and the work may therefore be far from a real surface's, and so may the line-up where the crystals hardly bond.", "Alone, the slab of SiO₂ has rearranged, moving an atom of O by 2.1 Å. Its bare levels are that slab's, and the work is measured against it.", "The method joins the film to the table's slab again only where under 0.5 J/m² of work is left, so this joined cell is the search's own, and may not be the lowest. A lower one would have a higher work, and could have another line-up and dipole.", "The comparison with measurements had each search's own bare slabs and joined cell, so it doesn't test a work that is found this way."]}, "run_times": ["structure search with the learned potential PET-MAD and D3 (192 atoms): 847 s on 16 vCPUs (AMD EPYC).", "r²SCAN+rVV10 potentials and edges of a bulk crystal in our DFT code, 2 runs (6 to 32 atoms): 6 to 19 s each on 16 vCPUs (AMD EPYC, Intel Xeon).", "HSE06 band edges of a bulk crystal in our DFT code (6 atoms): 8 s on 16 vCPUs (AMD EPYC).", "HSE06 band edges of a bulk crystal in our DFT code (32 atoms): 12 s on 60 vCPUs (AMD EPYC).", "r²SCAN+rVV10 relaxation of a slab in our DFT code, 3 runs (96 to 192 atoms): 50 to 620 s each on 16 vCPUs (AMD EPYC, Intel Xeon).", "r²SCAN+rVV10 single point of a slab in our DFT code, 3 runs (96 to 192 atoms): 31 to 299 s each on 16 vCPUs (AMD EPYC).", "r²SCAN+rVV10 single point of the table's slab in our DFT code (96 atoms): 43 s on 16 vCPUs (Intel Xeon).", "HSE06 band edges of SiO₂, at listed points and over the zone, in our DFT code (6 atoms): 9 s on 16 vCPUs (AMD EPYC).", "HSE06 band edges of La₂SiO₅, at listed points and over the zone, in our DFT code (32 atoms): 32 s on 16 vCPUs (AMD EPYC)."]}